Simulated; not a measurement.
{"formula": "LaAl2B28", "space_group": "P1", "property": "band gap", "method": {"name": "HSE06, without phonons or spin–orbit coupling, but for the values that name the coupling", "program": "dft", "known_error": "In our tests on 27 semiconductors to which it gave under 1 eV, HSE06 missed the measured gap by 0.2 eV on average."}, "notes": ["Whether the gap is direct is left open, since the calculated cell is nearly 2 copies of a smaller one, whose bands it folds together.", "The change that spin–orbit coupling makes to the gap is from HSE06 made self-consistent with it."], "caution": "The crystal's structure or ground state is in some doubt; see the notes after the results.", "structure": {"cell": {"a": 7.291, "b": 7.322, "c": 10.969, "alpha": 103.92, "beta": 100.26, "gamma": 111.17}, "sites": [["La", "1a", -0.0025, -0.0004, 0.0008], ["La", "1a", 0.2043, 0.4865, 0.2861], ["Al", "1a", 0.5685, 0.1927, 0.6247], ["Al", "1a", 0.5971, 0.4845, 0.8839], ["Al", "1a", 0.6184, 0.7698, 0.1554], ["Al", "1a", 0.9511, 0.463, 0.5143], ["B", "1a", 0.2031, 0.6028, 0.7785], ["B", "1a", 0.204, 0.2565, 0.4447], ["B", "1a", 0.2017, 0.0981, 0.2818], ["B", "1a", 0.2059, 0.7592, 0.9397], ["B", "1a", 0.2205, 0.1165, 0.5551], ["B", "1a", 0.2212, 0.3683, 0.8017], ["B", "1a", 0.2252, 0.6197, 0.0566], ["B", "1a", 0.2269, 0.8727, 0.3055], ["B", "1a", 0.2315, 0.3752, 0.9713], ["B", "1a", 0.2362, 0.8744, 0.4721], ["B", "1a", 0.351, 0.6105, 0.9334], ["B", "1a", 0.3566, 0.1131, 0.4313], ["B", "1a", 0.3704, 0.2845, 0.7143], ["B", "1a", 0.3772, 0.6862, 0.6901], ["B", "1a", 0.3856, 0.526, 0.5354], ["B", "1a", 0.3817, 0.0257, 0.0301], ["B", "1a", 0.3808, 0.1873, 0.1919], ["B", "1a", 0.3803, 0.799, 0.2184], ["B", "1a", 0.4017, 0.2889, 0.0564], ["B", "1a", 0.4059, 0.7898, 0.5568], ["B", "1a", 0.5214, 0.5278, 0.6842], ["B", "1a", 0.517, 0.0285, 0.1866], ["B", "1a", 0.5608, 0.1953, 0.9718], ["B", "1a", 0.5629, 0.9462, 0.725], ["B", "1a", 0.5646, 0.4494, 0.227], ["B", "1a", 0.5743, 0.7014, 0.4787], ["B", "1a", 0.5708, 0.1852, 0.814], ["B", "1a", 0.5826, 0.6985, 0.3202], ["B", "1a", 0.6108, 0.7837, 0.9632], ["B", "1a", 0.6294, 0.7778, 0.8023], ["B", "1a", 0.625, 0.286, 0.4648], ["B", "1a", 0.6292, 0.0297, 0.0546], ["B", "1a", 0.6433, 0.5326, 0.5578], ["B", "1a", 0.6305, 0.2779, 0.3068], ["B", "1a", 0.6741, 0.4461, 0.0949], ["B", "1a", 0.6865, 0.9506, 0.5956], ["B", "1a", 0.7911, 0.1854, 0.224], ["B", "1a", 0.8026, 0.6939, 0.7257], ["B", "1a", 0.821, 0.6779, 0.0676], ["B", "1a", 0.8133, 0.452, 0.2508], ["B", "1a", 0.8149, 0.2903, 0.0888], ["B", "1a", 0.8216, 0.9531, 0.7468], ["B", "1a", 0.8221, 0.1867, 0.5631], ["B", "1a", 0.8287, 0.7932, 0.5913], ["B", "1a", 0.8429, 0.3659, 0.8445], ["B", "1a", 0.8444, 0.8651, 0.3507], ["B", "1a", 0.9625, 0.1003, 0.3093], ["B", "1a", 0.9687, 0.6086, 0.8088], ["B", "1a", 0.9731, 0.106, 0.4777], ["B", "1a", 0.9757, 0.6048, 0.9753], ["B", "1a", 0.9748, 0.3633, 0.7234], ["B", "1a", 0.9765, 0.8585, 0.2279], ["B", "1a", 0.9944, 0.2211, 0.8357], ["B", "1a", 0.9948, 0.3805, 0.9985], ["B", "1a", 0.9934, 0.7207, 0.3408], ["B", "1a", 0.9985, 0.8759, 0.5016]], "relaxed_in": "r²SCAN", "starting_structure": "a guess, made by putting other elements into another crystal's structure, and relaxing or resizing it with learned potentials"}, "values": {"band_gap_eV": 0.27, "gap_type": null, "least_direct_gap_eV": null, "band_gap_with_spin_orbit_eV": 0.27}, "ground_state": {"method": "r²SCAN", "program": "dft", "energy_above_hull_meV_per_atom": 15, "band_gap_eV": 0.1, "magnetic_order": "none"}, "notes_on_the_results": {"notes": ["The remaining notes are on the crystal's structure and ground state.", "The crystal's relaxation moved far from the starting structure."]}, "run_times": {"this_property": ["HSE06 single point with band energies, 3 runs (62 atoms, 24 k-points): from 67 s (bands at 8 k-points) to 79 s (bands at 14 k-points) on 32 vCPUs (AMD EPYC), summing to 3.6 min.", "HSE06 single point with band energies, 3 runs (62 atoms, 8 k-points): from 69 s (bands at 8 k-points) to 92 s (bands at 14 k-points) on 16 vCPUs (AMD EPYC), summing to 4.0 min.", "r²SCAN+SOC single point with band energies (62 atoms, 24 k-points, with a search for the band edges over many further k-points): 73 s on 16 vCPUs (AMD EPYC).", "HSE06+SOC single point with band energies, 3 runs (62 atoms, 8 k-points): from 5.4 min (bands at 4 k-points) to 11 min (bands at 14 k-points) on 32 vCPUs (AMD EPYC), summing to 28 min.", "Together these used 18 vCPU-hours."]}}